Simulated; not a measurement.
{"formula": "SrPd3Be2", "space_group": "P6/mmm", "property": "orbital make-up of the electronic states", "method": {"name": "r²SCAN, with Löwdin's projections of the states", "program": "our DFT code", "known_error": "In our tests on 61 crystals, our DFT code and VASP agreed within 0.05 eV on a centre and 1 point on a share nine times in ten, but another choice of orbitals often changes a share by 10 to 60% of itself, and typically moves a centre by 0.1 eV, or by 0.3 for an early metal's d and 0.7 for a metal's p."}, "notes": ["Our DFT code projects the states on free atoms' orbitals, made orthogonal by Löwdin's method, and our own script averages over energy, so counts and shares are approximate.", "A shell's centre is the mean energy of the middle 80% of its filled states, over all its element's atoms, and its marks are the means around their 10% and 90% points. Its count includes its share of the bonds, so a formally empty shell has one too.", "Energies are from the Fermi level, and states are counted down to −12 eV. A shell may have gaps between its marks, so its centre is a mean and needn't be a level. Weight in a distant band can pull a mark far out, and the centre too.", "Densities of states are of both spins, and are converged to about 5%, except beside narrow peaks and in dips. Those at the Fermi level are averaged over about 0.1 eV, so beside a steep edge they take in its tail.", "The empty d shell of Sr is projected on for the shares, and not for the counts.", "The d shell of Sr is wide enough to take in part of the neighbours' states, so its weight at the Fermi level can be too high."], "caution": "Some of these results are doubtful; see the notes after them.", "values": {"filled_shells": {"Pd 4d": {"electrons_per_atom": 9.3, "centre_eV": -3.46, "lower_mark_eV": -5.1, "upper_mark_eV": -2.1}}, "states_at_the_fermi_level_per_eV_per_atom": 0.29, "mean_states_per_eV_per_atom_in_ranges_from_the_fermi_level": {"−1.5 to 0 eV": 0.27, "−0.3 to 0 eV": 0.26, "0 to 0.3 eV": 0.34, "0 to 1.5 eV": 0.36}, "shares_at_the_fermi_level_percent": {"Pd 4d": 22, "Sr 4d": 15, "the rest": 63}, "states_at_the_fermi_level_per_eV_per_atom_of_its_element": {"Sr 4d": 0.26, "Pd 4d": 0.13}}, "structure": {"cell": {"a": 5.609, "c": 3.451}, "sites": [["Sr", "1a", 0, 0, 0], ["Pd", "3g", 0.5, 0, 0.5], ["Be", "2c", "1/3", "2/3", 0]], "relaxed_in": "r²SCAN", "starting_structure": "a guess, made by putting other elements into another crystal's structure, and relaxing or resizing it with learned potentials"}, "ground_state": {"method": "r²SCAN", "program": "our DFT code", "energy_above_hull_meV_per_atom": 0, "magnetic_order": "none"}, "notes_on_the_results": {"notes": ["Within 1.5 eV of the Fermi level the density of states, per eV and atom and averaged over about 0.1 eV, is highest (0.48) at +0.95 eV. Within 1.5 eV of the Fermi level it is lowest (0.22) at −0.75 eV.", "The rest of the states lies in shells that aren't named, such as most elements' outer s, or in no orbital, as between the atoms. At the Fermi level it is so large that the named shells are a poor description. Most metals' empty p shells aren't projected on, so their neighbours' counts and shares take in part of that weight."]}, "run_times": {"this_property": ["Our DFT code, r²SCAN single point with density of states, 2 runs (6 atoms, 490 k-points, 3,724-point k-mesh for the density of states): 12 s each on 4 vCPUs (AMD EPYC).", "Of these, the runs added for the analysis of the shells (methods run: r²SCAN) used 48 vCPU-seconds.", "Of these, the runs added for the analysis of the Fermi level (methods run: r²SCAN) used 48 vCPU-seconds.", "A calculation may also rest on runs that weren't added for it."]}}